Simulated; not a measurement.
{"material": "P6/mmm TaB₂(0001) on Fddd RuGa₂(001)", "family": "metals on semiconductors and insulators", "design": {"substrate": "RuGa2", "film": "TaB2", "fit": 1}, "method": "One abrupt interface between two stoichiometric slabs in vacuum, at 0 K, with the film strained to the substrate. Indices are on the axes of each space group's standard setting. Each crystal was relaxed beforehand in r²SCAN+rVV10 in VASP. The learned potential PET-MAD ranked its faces and endings, and with D3 chose the arrangement, and but for magnetic metals and some other magnets set the film's thinning and inner displacements and each slab's far face, which DFT holds as they are. r²SCAN+rVV10 in our DFT code (PAW, 480 eV, dipole correction) relaxed up to 6 Å on each side of the interface, and the same atoms of each slab alone, for up to three pairs of endings. The values are those of the pair with the highest work of separation less the cost of its two cuts, which is the potential's less what the bare slabs gain in DFT. Band edges are those of the unstrained bulk crystals in HSE06, plus any spin–orbit shift from r²SCAN in VASP, lined up by the atoms' potentials in each slab's middle, and followed to the interface along any field there.", "check_against_measurements": {"summary": "The barriers were compared with published measurements on 249 pairs, whatever face was measured and with a pair's two barriers related by its measured gap, and were 0.45 eV off for electrons and 0.53 for holes (root mean square), with the largest misses on wide gaps. Their differences between two substrates under one metal beat predicting none, though for electrons only narrowly without the gaps of over 5 eV, but those between two metals on one substrate didn't: they were 0.44 eV off against 0.38, though 70% of those measured at 0.2 eV or more had the right sign. The works were compared with those of 62 pairs, mostly from liquid drops on ceramics or glass and then raised by 28% (the median by which the solid metals' calculated surface energies exceed their liquids' measured surface tensions), and were 0.76 J/m² too high on average, most of all on nitrides, SiC and diamond, and their differences were worse than predicting none (1.04 against 0.54 J/m²). The dipole is unchecked. Where two metals' barriers were calculated to differ by 0.65 eV or more, the measured difference was typically a third of that, so a ranking of metals is the calculation's, and may not hold in real contacts. The 25 electron barriers that were calculated at 0.6 eV or less, with 1.5 eV or more for holes, were 0.5 eV too low on average. About a fifth of the library was added after this comparison: most of its magnets, ordered alloys and semimetals, every crystal of over 24 atoms, and those with Pr, Nd or a noble gas. Eleven electron barriers with those metals, seven of them Cr's, were then 0.77 eV off, or 0.43 without Cr on BN, which was 2.2 eV too low. Three more were stopped unfinished.", "properties": {"electron barrier": {"bar": "missed, with an error in a change of substrate of 0.63 eV, against a bar of 0.40 and 1.31 for predicting no change", "least_change_taken_as_resolved": "0.65 eV"}, "hole barrier": {"bar": "missed, with an error in a change of substrate of 0.80 eV, against a bar of 0.40 and 1.71 for predicting no change", "least_change_taken_as_resolved": "0.8 eV"}}, "failed": {"a barrier's change between two metals on one substrate": "an error of 0.44 eV, against a bar of 0.40 and 0.38 for predicting no change", "work of separation": "an error in a change of 1.04 J/m², against a bar of 0.45 and 0.54 for predicting no change"}}, "known_limit": "Against measurements of liquid metals on crystals with a gap, this method's works of separation did worse than predicting no change. They are those of ideal, clean faces, and can be many times the measured ones, above all on diamond, SiC and nitrides.", "warnings": ["Nothing tests how far the two crystals would react in time, or whether this interface could be grown. Other faces, endings or oxygen contents can give very different values."], "caution": "Some of these results are doubtful; see the notes after them.", "substrate": {"formula": "RuGa2", "space_group": "Fddd", "lattice_lengths_A": [4.714, 8.158, 8.668], "face": "(001)", "cells_in_the_ending": 1, "outer_planes_before_relaxing": "RuGa₂, RuGa₂ at 2.2 Å", "on_the_relaxed_bare_face": "each element's outermost atom lies at a depth of 0.0 Å for Ga and 0.2 Å for Ru", "hse06_gap_eV": 0.59, "r2scan_rvv10_gap_without_spin_orbit_coupling_eV": 0.28, "spin_orbit_coupling_included": true, "bare_ionisation_energy_eV": 4.28, "bare_electron_affinity_eV": 3.69}, "film": {"formula": "TaB2", "space_group": "P6/mmm", "lattice_lengths_A": [3.082, 3.082, 3.31], "face": "(0001)", "cells_in_the_ending": 1, "outer_planes_before_relaxing": "Ta, B₂ at 1.7 Å", "on_the_relaxed_bare_face": "each element's outermost atom lies at a depth of 0.0 Å for Ta and 1.5 Å for B", "note": "The lattice lengths are the unstrained crystal's, and the bare levels the strained film's.", "bare_work_function_eV": 4.91}, "fit": "7 cells of TaB₂(0001) on 3 of RuGa₂(001), with [1-540] along [010], in 57.7 Å² and 183 atoms; the film is strained by +0.1% and +0.0% in the plane and +0.1% along its normal", "values": {"electron_barrier_eV": 0.65, "hole_barrier_eV": -0.06, "work_of_separation_J_per_m2": 4.64, "shortest_distance_across_A": 2.54, "interface_dipole_eV": 0.57}, "standard_errors": {"electron_barrier_eV": 0.06, "hole_barrier_eV": 0.06, "interface_dipole_eV": 0.06}, "definitions": {"electron_barrier_eV": "The substrate's conduction edge less the Fermi level.", "hole_barrier_eV": "The Fermi level less the substrate's valence edge.", "work_of_separation_J_per_m2": "The energy to part the interface into two relaxed slabs, with the film still strained.", "shortest_distance_across_A": "The shortest distance between an atom of the substrate and one of the film.", "interface_dipole_eV": "How far joining raises the film's levels against the substrate's, from where a common vacuum level puts them.", "standard_errors": "Rough allowances for tied endings, a field in a slab, charge in r²SCAN's bands or a semimetal's gap on the k-mesh. They aren't statistical, and leave out the method's own error."}, "search": ["the learned potential PET-MAD, with D3's dispersion, relaxed 32 placings of 2 pairs of endings, and has a work of separation of 4.79 J/m² for this one", "RuGa₂ ends, before relaxing and in one cell of its face, in RuGa₂, RuGa₂ at 2.2 Å", "TaB₂ ends, before relaxing and in one cell of its face, in Ta, B₂ at 1.7 Å"], "other_endings": [], "bonding": "shortest distance across 2.54 Å (Ta–Ga, the film's atom first); contacts within 1.17 times their covalent radii and 0.7 Å of both atoms' shortest: Ta–Ga 22.5 per nm² at 2.54–3.04 Å, Ta–Ru 10.4 per nm² at 2.58–3.11 Å", "structure": {"cell_A": [[7.063, 4.082, 0.0], [-7.07, 4.082, 0.0], [0.0, 0.0, 50.4]], "symbols": "Ru Ga Ga Ru Ga Ga Ru Ga Ga Ru Ga Ga Ru Ga Ga Ru Ga Ga Ru Ga Ga Ru Ga Ga Ru Ga Ga Ru Ga Ga Ru Ga Ga Ru Ga Ga Ru Ga Ga Ru Ga Ga Ru Ga Ga Ru Ga Ga Ru Ga Ga Ru Ga Ga Ru Ga Ga Ru Ga Ga Ru Ga Ga Ru Ga Ga Ru Ga Ga Ru Ga Ga Ru Ga Ga Ru Ga Ga Ru Ga Ga Ru Ga Ga Ru Ga Ga Ru Ga Ga Ru Ga Ga Ru Ga Ga Ru Ga Ga B B Ta B B Ta B B Ta B B Ta B B Ta B B Ta B B Ta B B Ta B B Ta B B Ta B B Ta B B Ta B B Ta B B Ta B B Ta B B Ta B B Ta B B Ta B B Ta B B Ta B B Ta B B Ta B B Ta B B Ta B B Ta B B Ta B B Ta B B Ta", "substrate_atoms": 99, "positions_from_the_learned_potential_A": [[-1.19, 6.12, 7.66], [1.21, 4.74, 7.44], [1.13, 7.5, 7.43], [-2.36, 4.08, 9.79], [-0.01, 5.42, 9.71], [-4.72, 2.75, 9.71], [-0.0, 4.08, 11.93], [0.02, 6.8, 11.9], [2.33, 5.44, 11.9], [1.17, 6.12, 14.07], [-3.55, 3.39, 14.07], [-1.16, 4.77, 14.07], [-1.18, 6.12, 16.23], [1.19, 4.77, 16.23], [1.15, 7.47, 16.23], [-2.36, 4.08, 18.4], [-0.02, 5.43, 18.4], [-4.7, 2.73, 18.4], [-0.0, 4.08, 20.57], [0.01, 6.81, 20.57], [2.33, 5.43, 20.57], [1.17, 6.12, 22.73], [-3.55, 3.39, 22.73], [-1.16, 4.77, 22.73], [-1.19, 6.11, 24.89], [1.19, 4.78, 24.91], [1.17, 7.46, 24.88], [-2.36, 4.11, 27.09], [-0.02, 5.5, 27.13], [2.38, 6.77, 27.07], [0.14, 4.01, 29.22], [-0.12, 7.0, 29.31], [2.36, 5.42, 29.35], [1.17, 2.04, 7.66], [-3.5, 4.74, 7.44], [3.49, 3.42, 7.43], [-0.01, 8.16, 9.79], [-4.72, 5.42, 9.71], [4.7, 2.75, 9.71], [-4.72, 4.08, 11.93], [2.38, 2.72, 11.9], [-2.38, 5.44, 11.9], [3.53, 2.04, 14.07], [5.87, 3.39, 14.07], [1.19, 0.69, 14.07], [1.18, 2.04, 16.23], [-3.52, 4.77, 16.23], [3.51, 3.39, 16.23], [0.0, 0.0, 18.4], [2.34, 1.35, 18.4], [4.73, 2.73, 18.4], [-4.71, 4.08, 20.57], [2.37, 2.73, 20.57], [-2.38, 5.43, 20.57], [3.53, 2.04, 22.73], [5.87, 3.39, 22.73], [1.19, 0.69, 22.73], [1.19, 2.04, 24.88], [-3.52, 4.78, 24.9], [3.52, 3.39, 24.9], [-0.03, 8.11, 26.97], [-4.76, 5.4, 27.04], [4.71, 2.74, 27.1], [-4.81, 4.04, 29.19], [2.44, 2.62, 29.25], [-2.3, 5.41, 29.35], [3.52, 6.12, 7.66], [5.92, 4.74, 7.44], [-1.22, 3.42, 7.43], [2.35, 4.08, 9.79], [4.7, 5.42, 9.71], [-0.01, 2.75, 9.71], [4.71, 4.08, 11.93], [-2.34, 2.72, 11.9], [-0.02, 1.36, 11.9], [-1.18, 2.04, 14.07], [1.16, 3.39, 14.07], [3.55, 4.77, 14.07], [-3.53, 2.04, 16.23], [-1.16, 0.69, 16.23], [-1.2, 3.39, 16.23], [2.35, 4.08, 18.4], [4.69, 5.43, 18.4], [0.02, 2.73, 18.4], [4.71, 4.08, 20.57], [-2.34, 2.73, 20.57], [-0.02, 1.35, 20.57], [-1.18, 2.04, 22.73], [1.16, 3.39, 22.73], [3.55, 4.77, 22.73], [-3.53, 2.05, 24.88], [-1.16, 0.69, 24.88], [-1.24, 3.41, 24.87], [2.4, 4.09, 27.07], [-2.36, 1.41, 27.04], [0.06, 2.88, 26.94], [4.71, 4.22, 29.22], [-2.26, 2.85, 29.29], [0.01, 1.41, 28.92], [-1.33, 2.47, 42.97], [-2.68, 3.64, 42.96], [-1.0, 4.22, 41.34], [-1.34, 2.47, 39.7], [-2.68, 3.64, 39.7], [-1.0, 4.22, 38.06], [-1.33, 2.47, 36.41], [-2.68, 3.64, 36.41], [-1.0, 4.21, 34.76], [-1.34, 2.46, 33.11], [-2.69, 3.64, 33.12], [-1.03, 4.21, 31.57], [-4.36, 3.05, 42.97], [-5.71, 4.22, 42.96], [-4.03, 4.8, 41.34], [-4.36, 3.05, 39.7], [-5.71, 4.22, 39.7], [-4.03, 4.8, 38.06], [-4.36, 3.05, 36.41], [-5.71, 4.22, 36.41], [-4.04, 4.81, 34.75], [-4.36, 3.07, 33.11], [-5.71, 4.24, 33.09], [-4.01, 4.84, 31.55], [3.71, 4.22, 42.97], [2.37, 5.38, 42.96], [-3.02, 1.89, 41.34], [3.71, 4.22, 39.7], [2.36, 5.39, 39.7], [-3.02, 1.89, 38.06], [3.71, 4.22, 36.41], [2.36, 5.39, 36.41], [-3.01, 1.89, 34.76], [3.72, 4.22, 33.12], [2.36, 5.39, 33.16], [-3.05, 1.86, 31.58], [-0.33, 7.72, 42.97], [5.39, 4.8, 42.96], [0.01, 1.3, 41.34], [-0.33, 7.72, 39.7], [5.39, 4.8, 39.7], [0.01, 1.31, 38.06], [-0.33, 7.72, 36.41], [5.39, 4.8, 36.41], [0.01, 1.3, 34.76], [-0.32, 7.72, 33.11], [5.41, 4.8, 33.1], [0.01, 1.29, 31.48], [0.68, 4.8, 42.97], [-0.66, 5.97, 42.96], [1.02, 6.55, 41.34], [0.68, 4.8, 39.7], [-0.67, 5.97, 39.7], [1.02, 6.55, 38.06], [0.68, 4.8, 36.41], [-0.66, 5.97, 36.41], [1.02, 6.56, 34.76], [0.67, 4.8, 33.13], [-0.66, 5.97, 33.12], [1.05, 6.53, 31.58], [1.69, 1.89, 42.97], [0.35, 3.05, 42.96], [2.03, 3.64, 41.34], [1.69, 1.89, 39.7], [0.35, 3.05, 39.7], [2.03, 3.64, 38.06], [1.69, 1.89, 36.41], [0.35, 3.05, 36.41], [2.02, 3.63, 34.76], [1.69, 1.89, 33.1], [0.34, 3.04, 33.1], [2.02, 3.69, 31.6], [-2.35, 5.38, 42.97], [3.38, 2.47, 42.96], [5.06, 3.05, 41.34], [-2.35, 5.39, 39.7], [3.38, 2.47, 39.7], [5.06, 3.05, 38.06], [-2.35, 5.39, 36.41], [3.38, 2.47, 36.41], [5.07, 3.06, 34.76], [-2.35, 5.39, 33.14], [3.37, 2.48, 33.12], [5.07, 3.03, 31.56]], "relaxed_positions_A": [[-1.19, 6.12, 7.66], [1.21, 4.74, 7.44], [1.13, 7.5, 7.43], [-2.36, 4.08, 9.79], [-0.01, 5.42, 9.71], [-4.72, 2.75, 9.71], [-0.0, 4.08, 11.93], [0.02, 6.8, 11.9], [2.33, 5.44, 11.9], [1.17, 6.12, 14.07], [-3.55, 3.39, 14.07], [-1.16, 4.77, 14.07], [-1.18, 6.12, 16.23], [1.19, 4.77, 16.23], [1.15, 7.47, 16.23], [-2.36, 4.08, 18.4], [-0.02, 5.43, 18.4], [-4.7, 2.73, 18.4], [-0.0, 4.08, 20.57], [0.01, 6.81, 20.57], [2.33, 5.43, 20.57], [1.17, 6.12, 22.73], [-3.55, 3.39, 22.73], [-1.16, 4.77, 22.73], [-1.2, 6.11, 24.91], [1.18, 4.78, 24.92], [1.17, 7.46, 24.89], [-2.36, 4.11, 27.11], [-0.02, 5.49, 27.14], [2.36, 6.76, 27.09], [0.13, 4.01, 29.27], [-0.13, 6.98, 29.33], [2.34, 5.41, 29.37], [1.17, 2.04, 7.66], [-3.5, 4.74, 7.44], [3.49, 3.42, 7.43], [-0.01, 8.16, 9.79], [-4.72, 5.42, 9.71], [4.7, 2.75, 9.71], [-4.72, 4.08, 11.93], [2.38, 2.72, 11.9], [-2.38, 5.44, 11.9], [3.53, 2.04, 14.07], [5.87, 3.39, 14.07], [1.19, 0.69, 14.07], [1.18, 2.04, 16.23], [-3.52, 4.77, 16.23], [3.51, 3.39, 16.23], [0.0, 0.0, 18.4], [2.34, 1.35, 18.4], [4.73, 2.73, 18.4], [-4.71, 4.08, 20.57], [2.37, 2.73, 20.57], [-2.38, 5.43, 20.57], [3.53, 2.04, 22.73], [5.87, 3.39, 22.73], [1.19, 0.69, 22.73], [1.19, 2.04, 24.89], [-3.52, 4.78, 24.9], [3.52, 3.39, 24.9], [-0.03, 8.1, 27.0], [-4.76, 5.41, 27.07], [4.69, 2.72, 27.11], [-4.81, 4.05, 29.24], [2.43, 2.64, 29.27], [-2.31, 5.4, 29.37], [3.52, 6.12, 7.66], [5.92, 4.74, 7.44], [-1.22, 3.42, 7.43], [2.35, 4.08, 9.79], [4.7, 5.42, 9.71], [-0.01, 2.75, 9.71], [4.71, 4.08, 11.93], [-2.34, 2.72, 11.9], [-0.02, 1.36, 11.9], [-1.18, 2.04, 14.07], [1.16, 3.39, 14.07], [3.55, 4.77, 14.07], [-3.53, 2.04, 16.23], [-1.16, 0.69, 16.23], [-1.2, 3.39, 16.23], [2.35, 4.08, 18.4], [4.69, 5.43, 18.4], [0.02, 2.73, 18.4], [4.71, 4.08, 20.57], [-2.34, 2.73, 20.57], [-0.02, 1.35, 20.57], [-1.18, 2.04, 22.73], [1.16, 3.39, 22.73], [3.55, 4.77, 22.73], [-3.53, 2.05, 24.9], [-1.17, 0.69, 24.88], [-1.24, 3.41, 24.88], [2.39, 4.1, 27.08], [-2.36, 1.4, 27.06], [0.06, 2.86, 26.97], [4.68, 4.2, 29.26], [-2.27, 2.82, 29.31], [0.02, 1.39, 28.96], [-1.33, 2.47, 43.02], [-2.68, 3.63, 43.02], [-0.99, 4.21, 41.4], [-1.33, 2.47, 39.76], [-2.68, 3.63, 39.76], [-0.99, 4.22, 38.12], [-1.33, 2.47, 36.47], [-2.68, 3.63, 36.47], [-1.0, 4.21, 34.83], [-1.33, 2.47, 33.13], [-2.69, 3.65, 33.15], [-1.01, 4.22, 31.59], [-4.36, 3.05, 43.02], [-5.7, 4.21, 43.02], [-4.02, 4.8, 41.4], [-4.36, 3.05, 39.76], [-5.71, 4.22, 39.76], [-4.02, 4.8, 38.12], [-4.36, 3.05, 36.47], [-5.71, 4.22, 36.47], [-4.03, 4.8, 34.84], [-4.36, 3.06, 33.15], [-5.71, 4.23, 33.13], [-4.01, 4.84, 31.56], [3.72, 4.21, 43.02], [2.37, 5.38, 43.02], [-3.01, 1.88, 41.4], [3.72, 4.22, 39.76], [2.37, 5.38, 39.76], [-3.01, 1.88, 38.12], [3.72, 4.22, 36.47], [2.37, 5.38, 36.47], [-3.01, 1.89, 34.81], [3.73, 4.21, 33.16], [2.37, 5.38, 33.19], [-3.04, 1.87, 31.62], [-0.32, 7.71, 43.02], [5.4, 4.8, 43.02], [0.02, 1.3, 41.4], [-0.33, 7.72, 39.76], [5.4, 4.8, 39.76], [0.02, 1.3, 38.12], [-0.32, 7.72, 36.47], [5.4, 4.8, 36.47], [0.02, 1.3, 34.83], [-0.32, 7.72, 33.14], [5.41, 4.81, 33.14], [0.02, 1.29, 31.5], [0.69, 4.8, 43.02], [-0.66, 5.96, 43.02], [1.02, 6.55, 41.4], [0.69, 4.8, 39.76], [-0.66, 5.97, 39.76], [1.02, 6.55, 38.12], [0.69, 4.8, 36.47], [-0.66, 5.97, 36.47], [1.02, 6.55, 34.82], [0.68, 4.79, 33.17], [-0.66, 5.97, 33.16], [1.05, 6.53, 31.62], [1.7, 1.88, 43.02], [0.35, 3.05, 43.02], [2.03, 3.63, 41.4], [1.7, 1.88, 39.76], [0.35, 3.05, 39.76], [2.03, 3.63, 38.12], [1.7, 1.88, 36.47], [0.35, 3.05, 36.47], [2.03, 3.63, 34.83], [1.7, 1.88, 33.14], [0.34, 3.04, 33.14], [2.03, 3.67, 31.64], [-2.34, 5.38, 43.02], [3.38, 2.47, 43.02], [5.06, 3.05, 41.4], [-2.34, 5.38, 39.76], [3.38, 2.47, 39.76], [5.06, 3.05, 38.12], [-2.34, 5.38, 36.47], [3.38, 2.47, 36.47], [5.07, 3.06, 34.83], [-2.34, 5.38, 33.18], [3.39, 2.47, 33.16], [5.08, 3.03, 31.59]], "largest_force_eV_per_A": 0.026}, "notes_on_the_results": {"warnings": ["The slab of RuGa₂ carries a field, by which its levels are put 0.20 eV lower at the interface than in its middle. The values are less sure for that.", "Alone, the slab of RuGa₂ has states deep in its gap, as a face that isn't fully reconstructed does. Its bare levels, the dipole and the work may therefore be far from a real surface's, and so may the line-up where the crystals hardly bond.", "A negative barrier's size isn't reliable, since the edges were corrected after the charge had settled, and the k-mesh misses the band's extremum. It means that there is little or no barrier, and that the other is about the gap."]}, "run_times": ["structure search with the learned potential PET-MAD and D3 (183 atoms): 157 s on 16 vCPUs (Intel Xeon).", "r²SCAN+rVV10 potentials and edges of a bulk crystal in our DFT code (6 atoms): 5 s on 16 vCPUs (AMD EPYC).", "HSE06 band edges of a bulk crystal in our DFT code (6 atoms): 21 s on 16 vCPUs (AMD EPYC).", "r²SCAN+rVV10 relaxation of a slab in our DFT code, 3 runs (84 to 183 atoms): 45 to 392 s each on 16 vCPUs (AMD EPYC, Intel Xeon).", "r²SCAN+rVV10 single point of a slab in our DFT code, 2 runs (99 to 183 atoms): 224 to 469 s each on 60 vCPUs (AMD EPYC, Intel Xeon).", "r²SCAN+rVV10 single point of a slab in our DFT code (84 atoms): 80 s on 16 vCPUs (AMD EPYC)."]}